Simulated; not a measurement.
{"subject": "Segregation of Sc to the Σ13 (510)[001] symmetric tilt boundary of Mo (bcc)", "series": ["Guests at the Σ13 (510)[001] symmetric tilt boundary of Mo (bcc), in which the guest changes", "Sc at the grain boundaries of Mo (bcc), in which the boundary changes", "Sc at the Σ13 (510)[001] symmetric tilt boundary of bcc metals, in which the host changes"], "method": "Plane-wave PAW r²SCAN, at a cutoff of 450 eV, with no spin–orbit coupling, zero-point energy or entropy. The periodic cell has 126 sites and one guest for every 0.76 nm² of the boundary, 9.3 Å from its images. Its size is fixed, and its second boundary, whose atoms are held, is 13.2 Å away. The learned potential PET-MAD proposed forms at the boundary from 22 starts. r²SCAN relaxed 7 of those forms, mostly the likeliest to be lowest. The perfect crystal, in a cell of 128 sites, was searched likewise. The starts had the guest both on sites and in holes, and an atom that it replaces goes to the perfect crystal. A guest beside a vacancy wasn't tried, and a large one may lie lower there. Relaxations ran to 0.015 eV/Å, looser than the program's default, on 6 k-points with a Gaussian smearing of 0.25 eV. Each energy is a single point on 30 k-points, at a smearing of 0.15 eV, with a search for lower electronic states, extrapolated to no smearing. In those the program solves a few k-points and interpolates to the rest, which isn't its default, and the search's trials take a coarser mesh. The other cells' meshes are about as dense. The other methods are such single points on r²SCAN's lowest structures, scaled to their own volume of Mo: PBEsol (300 eV, lengths × 0.9932) and RPBE (300 eV, lengths × 1.008). Neighbours are an element's atoms up to 1.25 times as far as its nearest. A segregation energy is a form's energy less that of the guest's lowest form in the perfect crystal, so a negative one means that the boundary binds it. Whether the guest would dissolve or precipitate isn't tested.", "known_errors": "In our tests on 14 cases in metals, twice the area moved the lowest segregation energy by 0.04 eV on average (6% of the mean size, and at most 0.20 eV), and the change in the work of separation by 0.05 eV on average (5% of the mean size, and at most 0.39 eV). Harder searches on other potentials found a form over 0.05 eV lower, in the bulk or at the boundary, in none of 40 random cases, and on the faces in 1 of 40.", "lab_check": "This sort missed its lab check, of segregation energies in metals. Differences between guests' enthalpies in one metal were off by 0.43 eV, or 139% of their measured size. The median of three of our higher-energy boundaries stood for a polycrystal. Ours is the lowest site's energy at 0 K, while a measurement is made hot, and averages over many sites.", "clean_boundary": {"method": "r²SCAN", "crystal": "bcc", "sigma": 13, "disorientation_deg": 22.62, "energy_J_m2": 1.951, "excess_volume_A": 0.21, "work_of_separation_J_m2": 4.9, "roomiest_hole_radius_A": 2.31, "roomiest_hole_radius_in_the_bulk_A": 1.76, "repeat_in_coincidence_cells": 1, "found_by": "A search of 3,068 trials on interatomic potentials, ranked by the learned PET-MAD, varied the grains' slide, the boundary's number of atoms and its repeat, at the crystal's composition. r²SCAN relaxed the lowest candidates, and this is the lowest of those that ended soundly, or the simplest that ties with it."}, "in_the_perfect_crystal": [{"form": "in place of Mo", "r²SCAN": {"site_without_the_guest": {"neighbours": "14 Mo at a mean 2.91 Å", "Voronoi_volume_A3": 15.6}, "guest_to_neighbours_A": {"Mo": [2.78, 2.78, 2.78, 2.78, 2.78, 2.78, 2.78, 2.78, 3.15, 3.15, 3.15, 3.15, 3.15, 3.15]}, "guest_Voronoi_volume_A3": 16.3, "largest_move_of_the_host_A": 0.05, "guest_Bader_charge_e": 1.36}}], "at_the_boundary": [{"form": "in place of Mo, on the plane (the roomiest site)", "such_places_per_nm2": 3.95, "r²SCAN": {"site_without_the_guest": {"neighbours": "15 Mo at a mean 3.09 Å", "Voronoi_volume_A3": 18.9}, "guest_to_neighbours_A": {"Mo": [3.0, 3.0, 3.0, 3.01, 3.01, 3.01, 3.01, 3.01, 3.16, 3.16, 3.2, 3.2, 3.26, 3.54, 3.55]}, "guest_Voronoi_volume_A3": 20.1, "largest_move_of_the_host_A": 0.11, "guest_Bader_charge_e": 1.5, "segregation_energy_eV": -1.06}}, {"form": "in place of Mo, 2.2 Å from the plane", "such_places_per_nm2": 7.9, "r²SCAN": {"site_without_the_guest": {"neighbours": "12 Mo at a mean 2.89 Å", "Voronoi_volume_A3": 16.5}, "guest_to_neighbours_A": {"Mo": [2.69, 2.69, 2.8, 2.8, 2.96, 2.97, 3.0, 3.0, 3.02, 3.15, 3.15, 3.31, 3.32]}, "guest_Voronoi_volume_A3": 18.1, "largest_move_of_the_host_A": 0.16, "guest_Bader_charge_e": 1.37, "segregation_energy_eV": -0.18}}, {"form": "in place of Mo, 1.6 Å from the plane", "such_places_per_nm2": 7.9, "r²SCAN": {"site_without_the_guest": {"neighbours": "14 Mo at a mean 2.93 Å", "Voronoi_volume_A3": 16.0}, "guest_to_neighbours_A": {"Mo": [2.71, 2.72, 2.77, 2.77, 2.92, 2.92, 2.95, 2.96, 2.98, 3.15, 3.15, 3.2, 3.26, 3.27]}, "guest_Voronoi_volume_A3": 17.1, "largest_move_of_the_host_A": 0.18, "guest_Bader_charge_e": 1.38, "segregation_energy_eV": -0.06}}, {"form": "in place of Mo, 3.5 Å from the plane", "such_places_per_nm2": 7.9, "r²SCAN": {"site_without_the_guest": {"neighbours": "13 Mo at a mean 2.89 Å", "Voronoi_volume_A3": 15.7}, "guest_to_neighbours_A": {"Mo": [2.72, 2.73, 2.75, 2.75, 2.81, 2.81, 2.82, 2.82, 3.13, 3.14, 3.15, 3.15, 3.24]}, "guest_Voronoi_volume_A3": 16.4, "largest_move_of_the_host_A": 0.07, "guest_Bader_charge_e": 1.34, "segregation_energy_eV": -0.04}}, {"form": "in place of Mo, 1.3 Å from the plane", "such_places_per_nm2": 7.9, "r²SCAN": {"site_without_the_guest": {"neighbours": "10 Mo at a mean 2.78 Å", "Voronoi_volume_A3": 16.1}, "guest_to_neighbours_A": {"Mo": [2.51, 2.65, 2.66, 2.84, 2.86, 2.87, 2.88, 3.06, 3.14]}, "guest_Voronoi_volume_A3": 17.7, "largest_move_of_the_host_A": 0.19, "guest_Bader_charge_e": 1.28, "segregation_energy_eV": 0.05}}, {"form": "in place of Mo, 3.0 Å from the plane", "such_places_per_nm2": 7.9, "r²SCAN": {"site_without_the_guest": {"neighbours": "14 Mo at a mean 2.90 Å", "Voronoi_volume_A3": 15.4}, "guest_to_neighbours_A": {"Mo": [2.72, 2.72, 2.74, 2.75, 2.78, 2.78, 2.85, 2.86, 3.02, 3.08, 3.11, 3.15, 3.15, 3.28]}, "guest_Voronoi_volume_A3": 16.1, "largest_move_of_the_host_A": 0.07, "guest_Bader_charge_e": 1.34, "segregation_energy_eV": 0.28}}, {"form": "in place of Mo, on the plane (the tightest site)", "such_places_per_nm2": 3.95, "r²SCAN": {"site_without_the_guest": {"neighbours": "13 Mo at a mean 2.84 Å", "Voronoi_volume_A3": 15.0}, "guest_to_neighbours_A": {"Mo": [2.67, 2.68, 2.68, 2.68, 2.78, 2.78, 2.79, 2.8, 3.02, 3.02, 3.14, 3.15, 3.15]}, "guest_Voronoi_volume_A3": 15.7, "largest_move_of_the_host_A": 0.07, "guest_Bader_charge_e": 1.28, "segregation_energy_eV": 0.38}}], "lowest_form": {"segregation_energy_eV": {"r²SCAN": -1.06, "PBEsol": -0.97, "RPBE": -1.02}, "agreement": "The methods agree on the sign. In r²SCAN, PBEsol and RPBE the boundary binds the guest. They span 0.09 eV, or 8% of the largest."}, "cohesion": {"method": "The cell is parted at the weakest cut that was found for the clean boundary (others may be as weak) by 13 Å of vacuum, with a dipole correction, and relaxed. The change in the work of separation is the guest's energy on the faces less that in its lowest form at the boundary (Rice and Wang's measure), so a positive one strengthens it and a negative one embrittles it. This is ideal brittle parting, with no plasticity, and it matters only as far as the guest gathers there. r²SCAN relaxed 2 of the potential's forms on the faces.", "lab_check": "This sort passed its lab check, of the sign of a guest's effect on cohesion in metals. Most of those measurements are loose, and the size of the change is unchecked.", "with_the_guest_in_its_lowest_form_on_or_just_under_either_face": {"form": "in place of Mo, in the outermost plane of a face", "r²SCAN": {"site_without_the_guest": {"neighbours": "9 Mo at a mean 2.90 Å"}, "guest_off_that_site_A": 0.51, "guest_to_neighbours_A": {"Mo": [2.89, 2.89, 2.94, 2.94, 3.14, 3.14, 3.2, 3.28, 3.43]}, "largest_move_of_the_host_A": 0.09, "guest_Bader_charge_e": 1.36, "change_in_work_function_eV": -0.19, "segregation_energy_eV": -1.8}, "change_in_work_of_separation_eV_per_guest": {"r²SCAN": -0.74, "PBEsol": -0.77, "RPBE": -0.61}, "at_this_coverage": {"r²SCAN": {"J_m2": -0.16, "percent_of_the_clean_work": -3.2}}, "agreement": "The methods agree on the sign. In r²SCAN, PBEsol and RPBE it lowers the work of separation of the boundary. They span 0.16 eV, or 21% of the largest."}, "with_the_guest_left_where_that_cut_finds_it": "the same form"}, "structure": {"about": "The lowest form at the boundary, relaxed in r²SCAN, in Å, from the guest outwards. The boundary is normal to z.", "cell": [[4.726, 8.033, 0.0], [-4.726, 8.033, 0.0], [0.0, 0.0, 26.383]], "atoms": "Sc 0.00 0.00 0.00; Mo -1.59 1.09 2.30; Mo 1.59 1.09 -2.30; Mo -1.61 1.08 -2.30; Mo 1.61 1.09 2.30; Mo -1.60 -1.94 1.65; Mo 1.60 -1.94 -1.65; Mo -1.61 -1.94 -1.65; Mo 1.61 -1.94 1.65; Mo 3.16 -0.15 0.00; Mo -3.16 -0.15 0.00; Mo -0.01 2.92 -1.30; Mo 0.01 2.92 1.30; Mo 0.00 -3.26 0.00; Mo 0.01 -0.73 3.47; Mo -0.01 -0.73 -3.47; Mo -3.15 -0.72 3.48; Mo 3.15 -0.72 -3.48; Mo -3.16 -0.72 -3.48; Mo 3.16 -0.72 3.48; Mo -0.01 2.34 -4.21; Mo 0.01 2.34 4.21; Mo -0.01 -3.81 -2.99; Mo 0.01 -3.82 2.99; Mo -1.57 4.74 0.00; Mo 1.58 4.73 0.00; Mo -1.57 4.24 2.98; Mo 1.57 4.24 -2.98; Mo -1.59 4.24 -2.98; Mo 1.59 4.24 2.99; Mo -1.56 -5.14 1.26; Mo 1.56 -5.14 -1.26; Mo 1.59 -5.14 1.26; Mo -1.59 -5.14 -1.26; Mo -1.57 0.50 5.37; Mo 1.57 0.50 -5.37; Mo -1.58 0.50 -5.37; Mo 1.58 0.50 5.37; Mo -1.57 -2.57 4.76; Mo 1.57 -2.57 -4.76; Mo 1.58 -2.57 4.76; Mo -1.58 -2.57 -4.76; Mo -3.14 2.34 4.18; Mo 3.14 2.34 -4.18; Mo -3.16 2.34 -4.18; Mo 3.16 2.34 4.18; Mo 0.01 6.12 1.60; Mo 0.00 6.12 -1.60; Mo 0.01 -1.35 6.61; Mo 0.00 -1.34 -6.61; Mo -1.57 3.61 6.00; Mo 1.57 3.61 -6.00; Mo 1.58 3.61 6.00; Mo -1.58 3.61 -6.00; Mo -0.01 5.47 -4.75; Mo 0.01 5.47 4.75; Mo 0.01 -6.98 2.21; Mo -0.01 -6.98 -2.21; Mo 0.00 1.74 -7.22; Mo 0.01 1.74 7.22; Mo -3.15 -1.35 6.61; Mo 3.15 -1.35 -6.61; Mo -3.15 -1.35 -6.61; Mo 3.16 -1.35 6.61; Mo 0.01 -4.43 6.00; Mo 0.00 -4.43 -6.00; Mo -3.14 1.74 7.21; Mo 3.15 1.74 -7.21; Mo -3.15 1.74 -7.21; Mo 3.16 1.74 7.21; Mo -1.57 -0.13 8.46; Mo 1.57 -0.13 -8.47; Mo 1.58 -0.13 8.46; Mo -1.58 -0.13 -8.47; Mo -1.57 -3.20 7.87; Mo 1.57 -3.20 -7.88; Mo -1.58 -3.20 -7.87; Mo 1.58 -3.20 7.88; Mo 0.01 -7.52 5.35; Mo -0.01 -7.53 -5.35; Mo 0.00 4.84 -7.87; Mo 0.01 4.83 7.87; Mo -1.57 3.00 9.03; Mo 1.57 3.00 -9.03; Mo 1.58 3.00 9.03; Mo -1.58 3.00 -9.03; Mo 0.00 -1.97 9.75; Mo 0.00 -1.97 -9.75; Mo 0.00 1.11 10.22; Mo 0.00 1.11 -10.22; Mo 0.00 -5.03 9.03; Mo 0.00 -5.03 -9.03; Mo -3.15 -1.97 9.75; Mo 3.15 -1.97 -9.75; Mo 3.15 -1.97 9.75; Mo -3.15 -1.97 -9.75; Mo -3.15 1.11 10.22; Mo 3.15 1.11 -10.22; Mo 3.15 1.11 10.22; Mo -3.15 1.11 -10.22; Mo 0.00 7.91 8.46; Mo 0.00 7.91 -8.46; Mo 1.58 -0.77 11.59; Mo -1.58 -0.77 11.59; Mo 1.58 -0.77 -11.59; Mo -1.58 -0.77 -11.59; Mo -1.57 -3.75 11.01; Mo 1.57 -3.75 -11.01; Mo -1.58 -3.75 -11.01; Mo 1.58 -3.75 11.01; Mo 0.00 4.28 -11.01; Mo 0.00 4.28 11.01; Mo 1.58 2.43 11.92; Mo -1.58 2.43 11.92; Mo 1.58 2.43 -11.92; Mo -1.58 2.43 -11.92; Mo 0.00 -5.61 11.92; Mo 0.00 -5.61 -11.92; Mo 0.00 0.59 13.19; Mo 0.00 -2.56 13.19; Mo 3.15 0.59 13.19; Mo -3.15 0.59 13.19; Mo 0.00 7.26 11.59; Mo 0.00 7.26 -11.59; Mo -3.15 -2.56 13.19; Mo 3.15 -2.56 13.19"}, "run_times": ["relaxations with the learned potential PET-MAD, which propose the guest's sites, 3 runs (126 to 128 atoms): 83 to 136 s each on 16 vCPUs (AMD EPYC, Intel Xeon).", "r²SCAN relaxation, 13 runs (126 to 129 atoms): 177 to 1,985 s each on 8 vCPUs (AMD EPYC, AMD EPYC 9755, Intel Xeon).", "r²SCAN single point, with a search for lower electronic states, in the DFT code, 8 runs (126 to 128 atoms): 340 to 1,051 s each on 16 vCPUs (AMD EPYC, Intel Xeon, Intel Xeon 6975P-C).", "r²SCAN single point, with a search for lower electronic states, in the DFT code, 3 runs (126 to 128 atoms): 33 to 65 s each on one H200.", "PBEsol stresses of the perfect crystal, for its lattice, in the DFT code (1 atoms): 5 s on 16 vCPUs (AMD EPYC).", "PBEsol single point, with a search for lower electronic states, in the DFT code, 3 runs (126 to 128 atoms): 19 to 28 s each on one H200.", "PBEsol single point, with a search for lower electronic states, in the DFT code, 2 runs (126 to 128 atoms): 144 to 668 s each on 16 vCPUs (AMD EPYC, Intel Xeon).", "RPBE stresses of the perfect crystal, for its lattice, in the DFT code (1 atoms): 4 s on 16 vCPUs (AMD EPYC).", "RPBE single point, with a search for lower electronic states, in the DFT code, 3 runs (126 to 128 atoms): 20 to 25 s each on one H200.", "RPBE single point, with a search for lower electronic states, in the DFT code, 2 runs (126 to 128 atoms): 100 to 577 s each on 16 vCPUs (AMD EPYC, Intel Xeon).", "r²SCAN relaxation (126 atoms): 16 s on one H200.", "r²SCAN relaxation, 3 runs (126 atoms): 523 to 667 s each on 16 vCPUs (AMD EPYC, Intel Xeon, Intel Xeon 6975P-C).", "r²SCAN single point, with a search for lower electronic states, in the DFT code (126 atoms): 80 s on one H100.", "PBEsol single point, with a search for lower electronic states, in the DFT code (126 atoms): 27 s on one H100.", "RPBE single point, with a search for lower electronic states, in the DFT code (126 atoms): 31 s on one H100."]}